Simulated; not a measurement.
{"material": "Fm-3m ZrN(100) on P-3m1 La₂O₃(0001)", "family": "metals on semiconductors and insulators", "design": {"substrate": "La2O3", "film": "ZrN", "fit": 1}, "method": "One abrupt interface between two stoichiometric slabs in vacuum, at 0 K, with the film strained to the substrate. Indices are on the axes of each space group's standard setting. Each crystal was relaxed beforehand in r²SCAN+rVV10 in VASP. The learned potential PET-MAD ranked its faces and endings, and with D3 chose the arrangement, and but for magnetic metals and some other magnets set the film's thinning and inner displacements and each slab's far face, which DFT holds as they are. r²SCAN+rVV10 in our DFT code (PAW, 480 eV, dipole correction) relaxed up to 6 Å on each side of the interface, and the same atoms of each slab alone, for up to three pairs of endings. The values are those of the pair with the highest work of separation less the cost of its two cuts, which is the potential's less what the bare slabs gain in DFT. Band edges are those of the unstrained bulk crystals in HSE06, plus any spin–orbit shift from r²SCAN in VASP, lined up by the atoms' potentials in each slab's middle, and followed to the interface along any field there.", "check_against_measurements": {"summary": "The barriers were compared with published measurements on 249 pairs, whatever face was measured and with a pair's two barriers related by its measured gap, and were 0.45 eV off for electrons and 0.53 for holes (root mean square), with the largest misses on wide gaps. Their differences between two substrates under one metal beat predicting none, though for electrons only narrowly without the gaps of over 5 eV, but those between two metals on one substrate didn't: they were 0.44 eV off against 0.38, though 70% of those measured at 0.2 eV or more had the right sign. The works were compared with those of 62 pairs, mostly from liquid drops on ceramics or glass and then raised by 28% (the median by which the solid metals' calculated surface energies exceed their liquids' measured surface tensions), and were 0.76 J/m² too high on average, most of all on nitrides, SiC and diamond, and their differences were worse than predicting none (1.04 against 0.54 J/m²). The dipole is unchecked. Where two metals' barriers were calculated to differ by 0.65 eV or more, the measured difference was typically a third of that, so a ranking of metals is the calculation's, and may not hold in real contacts. The 25 electron barriers that were calculated at 0.6 eV or less, with 1.5 eV or more for holes, were 0.5 eV too low on average. About a fifth of the library was added after this comparison: most of its magnets, ordered alloys and semimetals, every crystal of over 24 atoms, and those with Pr, Nd or a noble gas. Eleven electron barriers with those metals, seven of them Cr's, were then 0.77 eV off, or 0.43 without Cr on BN, which was 2.2 eV too low. Three more were stopped unfinished.", "properties": {"electron barrier": {"bar": "missed, with an error in a change of substrate of 0.63 eV, against a bar of 0.40 and 1.31 for predicting no change", "least_change_taken_as_resolved": "0.65 eV"}, "hole barrier": {"bar": "missed, with an error in a change of substrate of 0.80 eV, against a bar of 0.40 and 1.71 for predicting no change", "least_change_taken_as_resolved": "0.8 eV"}}, "failed": {"a barrier's change between two metals on one substrate": "an error of 0.44 eV, against a bar of 0.40 and 0.38 for predicting no change", "work of separation": "an error in a change of 1.04 J/m², against a bar of 0.45 and 0.54 for predicting no change"}}, "known_limit": "Against measurements of liquid metals on crystals with a gap, this method's works of separation did worse than predicting no change. They are those of ideal, clean faces, and can be many times the measured ones, above all on diamond, SiC and nitrides.", "warnings": ["Nothing tests how far the two crystals would react in time, or whether this interface could be grown. Other faces, endings or oxygen contents can give very different values."], "caution": "Some of these results are doubtful; see the notes after them.", "substrate": {"formula": "La2O3", "space_group": "P-3m1", "lattice_lengths_A": [3.924, 3.924, 6.077], "face": "(0001)", "cells_in_the_ending": 1, "outer_planes_before_relaxing": "O, La at 0.7 Å, O at 2.1 Å", "on_the_relaxed_bare_face": "each element's outermost atom lies at a depth of 0.0 Å for O and 0.6 Å for La", "hse06_gap_eV": 5.27, "r2scan_rvv10_gap_without_spin_orbit_coupling_eV": 4.18, "spin_orbit_coupling_included": true, "bare_ionisation_energy_eV": 6.37, "bare_electron_affinity_eV": 1.09}, "film": {"formula": "ZrN", "space_group": "Fm-3m", "lattice_lengths_A": [4.58, 4.58, 4.58], "face": "(100)", "cells_in_the_ending": 1, "outer_planes_before_relaxing": "ZrN, ZrN at 2.3 Å", "on_the_relaxed_bare_face": "each element's outermost atom lies at a depth of 0.0 Å for N and 0.1 Å for Zr", "note": "The lattice lengths are the unstrained crystal's, and the bare levels the strained film's.", "bare_work_function_eV": 2.27}, "fit": "6 cells of ZrN(100) on 5 of La₂O₃(0001), with [01-1] along [1-100], in 66.7 Å² and 147 atoms; the film is strained by +4.9% and +1.0% in the plane and −0.8% along its normal", "values": {"electron_barrier_eV": 1.27, "hole_barrier_eV": 4.01, "work_of_separation_J_per_m2": 1.7, "shortest_distance_across_A": 2.1, "interface_dipole_eV": -0.09}, "standard_errors": {}, "definitions": {"electron_barrier_eV": "The substrate's conduction edge less the Fermi level.", "hole_barrier_eV": "The Fermi level less the substrate's valence edge.", "work_of_separation_J_per_m2": "The energy to part the interface into two relaxed slabs, with the film still strained.", "shortest_distance_across_A": "The shortest distance between an atom of the substrate and one of the film.", "interface_dipole_eV": "How far joining raises the film's levels against the substrate's, from where a common vacuum level puts them."}, "search": ["the learned potential PET-MAD, with D3's dispersion, relaxed 32 placings, and has a work of separation of 1.80 J/m² for this one", "La₂O₃ ends, before relaxing and in one cell of its face, in O, La at 0.7 Å, O at 2.1 Å", "ZrN ends, before relaxing and in one cell of its face, in ZrN, ZrN at 2.3 Å"], "other_endings": [], "bonding": "shortest distance across 2.10 Å (Zr–O, the film's atom first); contacts within 1.17 times their covalent radii and 0.7 Å of both atoms' shortest: Zr–O 7.5 per nm² at 2.10–2.17 Å, N–La 6.0 per nm² at 2.73–2.85 Å, Zr–La 1.5 per nm² at 3.60 Å", "structure": {"cell_A": [[0.0, 6.797, 0.0], [-9.81, -3.398, 0.0], [0.0, 0.0, 43.2]], "symbols": "O La O La O O La O La O O La O La O O La O La O O La O La O O La O La O O La O La O O La O La O O La O La O O La O La O O La O La O O La O La O O La O La O O La O La O O La O La O Zr N Zr N Zr N Zr N Zr N Zr N Zr N Zr N Zr N Zr N Zr N Zr N Zr N Zr N Zr N Zr N Zr N Zr N Zr N Zr N Zr N Zr N Zr N Zr N Zr N Zr N Zr N Zr N Zr N Zr N Zr N Zr N Zr N Zr N Zr N Zr N", "substrate_atoms": 75, "positions_from_the_learned_potential_A": [[-7.85, 2.26, 6.51], [-5.89, 1.13, 7.14], [-7.85, 0.01, 8.67], [-7.85, 2.26, 10.17], [-5.88, 1.13, 10.84], [-7.85, 2.27, 12.61], [-5.89, 1.13, 13.27], [-7.85, 0.0, 14.76], [-7.85, 2.27, 16.25], [-5.89, 1.13, 16.9], [-7.84, 2.28, 18.7], [-5.91, 1.15, 19.32], [-7.95, 0.03, 20.87], [-8.06, 2.31, 22.37], [-6.35, 1.06, 23.19], [-3.93, 2.26, 6.51], [-1.96, 1.13, 7.14], [-3.92, 0.01, 8.67], [-3.93, 2.26, 10.17], [-1.96, 1.13, 10.84], [-3.92, 2.27, 12.61], [-1.96, 1.13, 13.27], [-3.92, 0.0, 14.76], [-3.92, 2.27, 16.25], [-1.96, 1.13, 16.9], [-3.92, 2.23, 18.68], [-1.95, 1.15, 19.32], [-3.93, 0.11, 21.14], [-3.94, 2.32, 22.3], [-1.47, 1.04, 23.21], [-5.89, -1.14, 6.51], [-3.93, 4.53, 7.14], [-5.88, 3.4, 8.67], [-5.89, -1.13, 10.17], [-3.92, 4.53, 10.84], [-5.89, -1.13, 12.61], [-3.92, 4.53, 13.27], [-5.89, 3.4, 14.76], [-5.89, -1.13, 16.25], [-3.92, 4.53, 16.9], [-5.87, -1.14, 18.76], [-3.93, 4.46, 19.31], [-5.68, 3.26, 20.94], [-5.79, -1.04, 22.47], [-3.92, 4.47, 23.17], [-0.0, 2.26, 6.51], [-7.85, -2.27, 7.14], [-9.81, -3.39, 8.67], [-0.0, 2.26, 10.17], [-7.85, -2.26, 10.84], [-0.0, 2.27, 12.61], [-7.85, -2.27, 13.27], [0.0, 0.0, 14.76], [-0.0, 2.27, 16.25], [-7.85, -2.27, 16.9], [-0.0, 2.28, 18.71], [-7.86, -2.24, 19.3], [-9.71, 3.42, 20.86], [-9.61, -1.09, 22.33], [-7.61, -2.33, 23.1], [-1.96, 5.66, 6.51], [-0.0, 4.53, 7.14], [-1.96, 3.4, 8.67], [-1.96, 5.66, 10.17], [-9.81, 1.13, 10.84], [-1.96, 5.66, 12.61], [-0.0, 4.53, 13.27], [-1.96, 3.4, 14.76], [-1.96, 5.66, 16.25], [-0.0, 4.53, 16.9], [-1.98, 5.66, 18.77], [-9.8, 1.16, 19.3], [-2.15, 3.25, 20.95], [-2.06, 5.76, 22.47], [-0.24, 4.46, 23.1], [-5.55, -0.77, 36.52], [-3.91, 0.93, 36.69], [-3.91, 4.32, 34.36], [-5.55, -0.77, 34.39], [-5.55, -0.77, 32.1], [-7.18, -2.47, 32.1], [-3.91, 4.32, 29.83], [-5.55, -0.77, 29.83], [-5.58, -0.8, 27.56], [-3.91, 4.32, 27.55], [-3.91, 4.31, 25.31], [-5.55, -0.82, 25.23], [-5.55, 2.63, 36.52], [-3.91, 4.32, 36.69], [-3.91, 0.93, 34.36], [-5.55, 2.62, 34.39], [-5.55, 2.62, 32.1], [-7.18, 0.93, 32.1], [-3.91, 0.93, 29.83], [-5.55, 2.62, 29.83], [-5.57, 2.65, 27.58], [-3.91, 0.92, 27.57], [-3.91, 0.92, 25.5], [-5.49, 2.64, 25.33], [-8.82, -0.77, 36.52], [-7.18, 0.93, 36.69], [-7.18, -2.47, 34.36], [-8.82, -0.77, 34.39], [-8.82, -0.77, 32.1], [-0.64, 0.93, 32.1], [-7.18, -2.47, 29.83], [-8.82, -0.77, 29.83], [-8.83, -0.78, 27.54], [-7.2, -2.48, 27.53], [-7.29, -2.47, 25.28], [-8.87, -0.79, 25.21], [-8.82, 2.63, 36.52], [-7.18, -2.47, 36.69], [-7.18, 0.93, 34.36], [-8.82, 2.62, 34.39], [-8.82, 2.62, 32.1], [-0.64, 4.32, 32.1], [-7.18, 0.93, 29.83], [-8.82, 2.62, 29.83], [-8.81, 2.62, 27.53], [-7.18, 0.93, 27.54], [-7.03, 0.93, 25.31], [-8.76, 2.61, 25.21], [-2.28, 2.63, 36.52], [-0.64, 4.32, 36.69], [-0.64, 0.93, 34.36], [-2.28, 2.62, 34.39], [-2.28, 2.62, 32.1], [-3.91, 0.93, 32.1], [-0.64, 0.93, 29.83], [-2.28, 2.62, 29.83], [-2.26, 2.65, 27.58], [-0.65, 0.93, 27.54], [-0.79, 0.93, 25.3], [-2.33, 2.64, 25.33], [-2.28, -0.77, 36.52], [-0.64, 0.93, 36.69], [-0.64, 4.32, 34.36], [-2.28, -0.77, 34.39], [-2.28, -0.77, 32.1], [-3.91, 4.32, 32.1], [-0.64, 4.32, 29.83], [-2.28, -0.77, 29.83], [-2.25, 6.0, 27.56], [-0.63, 4.32, 27.53], [-0.54, 4.32, 25.28], [-2.28, 5.97, 25.23]], "relaxed_positions_A": [[-7.85, 2.26, 6.51], [-5.89, 1.13, 7.14], [-7.85, 0.01, 8.67], [-7.85, 2.26, 10.17], [-5.88, 1.13, 10.84], [-7.85, 2.27, 12.61], [-5.89, 1.13, 13.27], [-7.85, 0.0, 14.76], [-7.85, 2.27, 16.25], [-5.89, 1.13, 16.9], [-7.84, 2.26, 18.65], [-5.93, 1.14, 19.36], [-7.92, -0.07, 20.7], [-8.34, 2.66, 22.58], [-7.24, 0.81, 23.32], [-3.93, 2.26, 6.51], [-1.96, 1.13, 7.14], [-3.92, 0.01, 8.67], [-3.93, 2.26, 10.17], [-1.96, 1.13, 10.84], [-3.92, 2.27, 12.61], [-1.96, 1.13, 13.27], [-3.92, 0.0, 14.76], [-3.92, 2.27, 16.25], [-1.96, 1.13, 16.9], [-3.92, 2.26, 18.68], [-1.92, 1.14, 19.36], [-3.92, 0.17, 21.01], [-3.92, 2.5, 22.2], [-0.59, 0.8, 23.32], [-5.89, -1.14, 6.51], [-3.93, 4.53, 7.14], [-5.88, 3.4, 8.67], [-5.89, -1.13, 10.17], [-3.92, 4.53, 10.84], [-5.89, -1.13, 12.61], [-3.92, 4.53, 13.27], [-5.89, 3.4, 14.76], [-5.89, -1.13, 16.25], [-3.92, 4.53, 16.9], [-5.86, -1.15, 18.71], [-3.92, 4.51, 19.32], [-5.78, 3.22, 20.93], [-5.69, -0.77, 22.62], [-3.92, 4.56, 23.24], [-0.0, 2.26, 6.51], [-7.85, -2.27, 7.14], [-9.81, -3.39, 8.67], [-0.0, 2.26, 10.17], [-7.85, -2.26, 10.84], [0.0, 2.27, 12.61], [-7.85, -2.27, 13.27], [0.0, 0.0, 14.76], [0.0, 2.27, 16.25], [-7.85, -2.27, 16.9], [-0.0, 2.26, 18.65], [-7.86, -2.25, 19.34], [-9.74, 3.32, 20.7], [-9.3, -0.73, 22.58], [-7.42, -2.18, 23.27], [-1.96, 5.66, 6.51], [-0.0, 4.53, 7.14], [-1.96, 3.4, 8.67], [-1.96, 5.66, 10.17], [-9.81, 1.13, 10.84], [-1.96, 5.66, 12.61], [0.0, 4.53, 13.27], [-1.96, 3.4, 14.76], [-1.96, 5.66, 16.25], [0.0, 4.53, 16.9], [-1.99, 5.65, 18.71], [-9.8, 1.15, 19.35], [-2.07, 3.22, 20.92], [-2.14, 6.03, 22.62], [-0.41, 4.61, 23.27], [-5.55, -0.72, 36.6], [-3.91, 0.98, 36.77], [-3.92, 4.38, 34.44], [-5.55, -0.72, 34.47], [-5.55, -0.72, 32.18], [-7.19, -2.42, 32.18], [-3.92, 4.38, 29.91], [-5.55, -0.72, 29.91], [-5.56, -0.71, 27.66], [-3.92, 4.38, 27.62], [-3.91, 4.36, 25.39], [-5.56, -0.74, 25.35], [-5.55, 2.68, 36.6], [-3.91, 4.38, 36.77], [-3.92, 0.98, 34.44], [-5.55, 2.68, 34.47], [-5.55, 2.68, 32.18], [-7.19, 0.98, 32.18], [-3.92, 0.98, 29.91], [-5.55, 2.68, 29.91], [-5.55, 2.67, 27.67], [-3.92, 0.98, 27.64], [-3.92, 0.99, 25.46], [-5.55, 2.7, 25.37], [-8.82, -0.72, 36.6], [-7.18, 0.98, 36.77], [-7.19, -2.42, 34.44], [-8.82, -0.72, 34.47], [-8.82, -0.72, 32.18], [-0.65, 0.98, 32.18], [-7.19, -2.42, 29.91], [-8.82, -0.72, 29.91], [-8.84, -0.72, 27.67], [-7.19, -2.41, 27.63], [-7.18, -2.4, 25.41], [-8.87, -0.7, 25.4], [-8.82, 2.68, 36.6], [-7.18, -2.42, 36.77], [-7.19, 0.98, 34.44], [-8.82, 2.68, 34.47], [-8.82, 2.68, 32.18], [-0.65, 4.38, 32.18], [-7.19, 0.98, 29.91], [-8.82, 2.68, 29.91], [-8.8, 2.69, 27.67], [-7.19, 0.98, 27.63], [-7.14, 1.0, 25.41], [-8.77, 2.69, 25.39], [-2.28, 2.68, 36.6], [-0.64, 4.38, 36.77], [-0.65, 0.98, 34.44], [-2.28, 2.68, 34.47], [-2.28, 2.68, 32.18], [-3.92, 0.98, 32.18], [-0.65, 0.98, 29.91], [-2.28, 2.68, 29.91], [-2.29, 2.67, 27.67], [-0.64, 0.99, 27.63], [-0.7, 0.99, 25.41], [-2.28, 2.71, 25.37], [-2.28, -0.72, 36.6], [-0.64, 0.98, 36.77], [-0.65, 4.38, 34.44], [-2.28, -0.72, 34.47], [-2.28, -0.72, 32.18], [-3.92, 4.38, 32.18], [-0.65, 4.38, 29.91], [-2.28, -0.72, 29.91], [-2.27, 6.09, 27.66], [-0.64, 4.38, 27.63], [-0.65, 4.4, 25.42], [-2.27, 6.06, 25.35]], "largest_force_eV_per_A": 0.032}, "notes_on_the_results": {"warnings": ["The joined cell has rearranged, moving an atom of O in La₂O₃ by 1.5 Å, and another search could end elsewhere."]}, "run_times": ["structure search with the learned potential PET-MAD and D3 (147 atoms): 185 s on 16 vCPUs (Intel Xeon).", "r²SCAN+rVV10 potentials and edges of a bulk crystal in our DFT code (5 atoms): 6 s on 16 vCPUs (AMD EPYC).", "HSE06 band edges of a bulk crystal in our DFT code (5 atoms): 7 s on 16 vCPUs (AMD EPYC).", "r²SCAN+rVV10 relaxation of a slab in our DFT code, 3 runs (72 to 147 atoms): 42 to 1,000 s each on 16 vCPUs (AMD EPYC, Intel Xeon).", "r²SCAN+rVV10 single point of a slab in our DFT code, 3 runs (72 to 147 atoms): 34 to 382 s each on 16 vCPUs (AMD EPYC, Intel Xeon)."]}